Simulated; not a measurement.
{"series": "Selective deposition: each precursor on a layer of SiMe₃(NEt₂) [(diethylamino)trimethylsilane] on bare Ru(0001)", "what_changes": "the precursor", "about": "These values are gathered from the members' own records, and the series may have further members that aren't given here. A pair of members is compared in the methods that have both. The methods disagree on it if two put it in opposite orders, each by more than any stated margin, and it's otherwise too close to tell if one is within that margin. Signs are counted likewise. A percentage is null where the mean size is within the margin. Agreement between methods doesn't show that they're right.", "quantities": [{"quantity": "the whole precursor's adsorption energy on the full layer, in eV", "methods_and_checks": ["Plane-wave PAW DFT on slabs in the DFT code. Learned potentials proposed the structures, r²SCAN+rVV10 converged them, and any other method is a single point on those. Energies have no zero-point terms. Each member has the fastest of its searched reactions, by transition-state theory at 250 °C and 10 Pa, so the sort can change along the series. A product can fall back until its by-product leaves, or until a further step uses it up, which is assumed to take a second. An H atom that splits off an arriving molecule on a metal is assumed not to return. The layer is one packing in a small periodic cell, on an ideal slab, and a missing molecule repeats in every cell. A real layer has a range of gaps, and boundaries and dirt, and can spread aside to make room. A co-reactant can also change it, as by hydrolysing a silane's remaining ligands. So these numbers don't say whether a real film grows. No barrier in a layer has been checked against a measurement. Forty cases on layers were searched again, from another seed and with twice the effort. In r²SCAN+rVV10, 76 bound states moved by 0.06 eV on average (5% of the binding), and three were lower by 0.2 to 0.9 eV. 126 reactions' tops moved by 0.15 eV (13% of their mean distance from the gas's level): 12 were lower by 0.2 to 1.3 eV, and 14 higher by 0.2 to 1.0. So the fastest rate at 250 °C moved over a hundredfold on 17 of 75 faces. Both searches share their potentials and their rules for sites, and can miss the same path. These are calculated steps on ideal slabs, and no forecast of whether or where a film grows, even where the methods agree. A rule that we built on such steps called 22 of 50 published cases of selective deposition rightly (44%), where always saying “no selectivity” gets 25."], "members": [{"member": "Hf(NMe₂)₄ [tetrakis(dimethylamido)hafnium]", "r²SCAN+rVV10": -0.56, "rev-vdW-DF2": -0.47, "optB88-vdW": -0.73}, {"member": "Ru(EtCp)₂ [bis(ethylcyclopentadienyl)ruthenium]", "r²SCAN+rVV10": -0.66, "rev-vdW-DF2": -0.55, "optB88-vdW": -0.81}], "agreement": {"margin": 0.1, "all methods": {"on_each_member's_sign": {"agree": 2, "disagree": 0}, "on_each_pair's_order": {"agree": 0, "disagree": 0, "too_close_to_tell": 1}}, "rev-vdW-DF2 against r²SCAN+rVV10": {"on_each_member's_sign": {"agree": 2, "disagree": 0}, "on_each_pair's_order": {"agree": 0, "disagree": 0, "too_close_to_tell": 1}, "mean_difference": 0.1, "mean_absolute_difference_as_percent_of_the_mean_size": 16.4, "mean_absolute_difference_in_changes_between_members_as_percent_of_their_mean_size": null}, "optB88-vdW against r²SCAN+rVV10": {"on_each_member's_sign": {"agree": 2, "disagree": 0}, "on_each_pair's_order": {"agree": 0, "disagree": 0, "too_close_to_tell": 1}, "mean_difference": -0.16, "mean_absolute_difference_as_percent_of_the_mean_size": 26.2, "mean_absolute_difference_in_changes_between_members_as_percent_of_their_mean_size": null}}}, {"quantity": "the whole precursor's adsorption energy on the layer with one molecule missing, in eV", "methods_and_checks": ["Plane-wave PAW DFT on slabs in the DFT code. Learned potentials proposed the structures, r²SCAN+rVV10 converged them, and any other method is a single point on those. Energies have no zero-point terms. Each member has the fastest of its searched reactions, by transition-state theory at 250 °C and 10 Pa, so the sort can change along the series. A product can fall back until its by-product leaves, or until a further step uses it up, which is assumed to take a second. An H atom that splits off an arriving molecule on a metal is assumed not to return. The layer is one packing in a small periodic cell, on an ideal slab, and a missing molecule repeats in every cell. A real layer has a range of gaps, and boundaries and dirt, and can spread aside to make room. A co-reactant can also change it, as by hydrolysing a silane's remaining ligands. So these numbers don't say whether a real film grows. No barrier in a layer has been checked against a measurement. Forty cases on layers were searched again, from another seed and with twice the effort. In r²SCAN+rVV10, 76 bound states moved by 0.06 eV on average (5% of the binding), and three were lower by 0.2 to 0.9 eV. 126 reactions' tops moved by 0.15 eV (13% of their mean distance from the gas's level): 12 were lower by 0.2 to 1.3 eV, and 14 higher by 0.2 to 1.0. So the fastest rate at 250 °C moved over a hundredfold on 17 of 75 faces. Both searches share their potentials and their rules for sites, and can miss the same path. These are calculated steps on ideal slabs, and no forecast of whether or where a film grows, even where the methods agree. A rule that we built on such steps called 22 of 50 published cases of selective deposition rightly (44%), where always saying “no selectivity” gets 25."], "members": [{"member": "Hf(NMe₂)₄ [tetrakis(dimethylamido)hafnium]", "r²SCAN+rVV10": -3.38, "rev-vdW-DF2": -2.81, "optB88-vdW": -3.04}, {"member": "Ru(EtCp)₂ [bis(ethylcyclopentadienyl)ruthenium]", "r²SCAN+rVV10": -2.37, "rev-vdW-DF2": -2.11, "optB88-vdW": -2.33}], "agreement": {"margin": 0.1, "all methods": {"on_each_member's_sign": {"agree": 2, "disagree": 0}, "on_each_pair's_order": {"agree": 1, "disagree": 0}}, "rev-vdW-DF2 against r²SCAN+rVV10": {"on_each_member's_sign": {"agree": 2, "disagree": 0}, "on_each_pair's_order": {"agree": 1, "disagree": 0}, "mean_difference": 0.415, "mean_absolute_difference_as_percent_of_the_mean_size": 14.4, "mean_absolute_difference_in_changes_between_members_as_percent_of_their_mean_size": 30.7}, "optB88-vdW against r²SCAN+rVV10": {"on_each_member's_sign": {"agree": 2, "disagree": 0}, "on_each_pair's_order": {"agree": 1, "disagree": 0}, "mean_difference": 0.19, "mean_absolute_difference_as_percent_of_the_mean_size": 6.6, "mean_absolute_difference_in_changes_between_members_as_percent_of_their_mean_size": 29.7}}}, {"quantity": "the energy of the fastest reaction's top on the layer with one molecule missing, from the reactants, in eV", "methods_and_checks": ["Plane-wave PAW DFT on slabs in the DFT code. Learned potentials proposed the structures, r²SCAN+rVV10 converged them, and any other method is a single point on those. Energies have no zero-point terms. Each member has the fastest of its searched reactions, by transition-state theory at 250 °C and 10 Pa, so the sort can change along the series. A product can fall back until its by-product leaves, or until a further step uses it up, which is assumed to take a second. An H atom that splits off an arriving molecule on a metal is assumed not to return. The layer is one packing in a small periodic cell, on an ideal slab, and a missing molecule repeats in every cell. A real layer has a range of gaps, and boundaries and dirt, and can spread aside to make room. A co-reactant can also change it, as by hydrolysing a silane's remaining ligands. So these numbers don't say whether a real film grows. No barrier in a layer has been checked against a measurement. Forty cases on layers were searched again, from another seed and with twice the effort. In r²SCAN+rVV10, 76 bound states moved by 0.06 eV on average (5% of the binding), and three were lower by 0.2 to 0.9 eV. 126 reactions' tops moved by 0.15 eV (13% of their mean distance from the gas's level): 12 were lower by 0.2 to 1.3 eV, and 14 higher by 0.2 to 1.0. So the fastest rate at 250 °C moved over a hundredfold on 17 of 75 faces. Both searches share their potentials and their rules for sites, and can miss the same path. These are calculated steps on ideal slabs, and no forecast of whether or where a film grows, even where the methods agree. A rule that we built on such steps called 22 of 50 published cases of selective deposition rightly (44%), where always saying “no selectivity” gets 25."], "members": [{"member": "Hf(NMe₂)₄ [tetrakis(dimethylamido)hafnium]", "note": "Hf(NMe₂)₄ → C₈H₂₃HfN₄* + H*, by C–H scission.", "r²SCAN+rVV10": -2.95, "rev-vdW-DF2": -2.44, "optB88-vdW": -2.59}, {"member": "Ru(EtCp)₂ [bis(ethylcyclopentadienyl)ruthenium]", "note": "Ru(EtCp)₂ → C₁₄H₁₇Ru* + H*, by C–H scission. Somewhere on its path inhibitors have moved across the face, with no barrier calculated for that.", "r²SCAN+rVV10": -1.56, "rev-vdW-DF2": -1.29, "optB88-vdW": -1.35}], "agreement": {"margin": 0.1, "all methods": {"on_each_member's_sign": {"agree": 2, "disagree": 0}, "on_each_pair's_order": {"agree": 1, "disagree": 0}}, "rev-vdW-DF2 against r²SCAN+rVV10": {"on_each_member's_sign": {"agree": 2, "disagree": 0}, "on_each_pair's_order": {"agree": 1, "disagree": 0}, "mean_difference": 0.39, "mean_absolute_difference_as_percent_of_the_mean_size": 17.3, "mean_absolute_difference_in_changes_between_members_as_percent_of_their_mean_size": 17.3}, "optB88-vdW against r²SCAN+rVV10": {"on_each_member's_sign": {"agree": 2, "disagree": 0}, "on_each_pair's_order": {"agree": 1, "disagree": 0}, "mean_difference": 0.285, "mean_absolute_difference_as_percent_of_the_mean_size": 12.6, "mean_absolute_difference_in_changes_between_members_as_percent_of_their_mean_size": 10.8}}}]}